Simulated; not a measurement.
{"material": "Pm-3m TbHg(110) on Immm Sr₂PdO₃(001)", "family": "metals on semiconductors and insulators", "design": {"substrate": "Sr2PdO3", "film": "TbHg", "fit": 1}, "method": "One abrupt interface between two stoichiometric slabs in vacuum, at 0 K, with the film strained to the substrate. Indices are on the axes of each space group's standard setting. Each crystal was relaxed beforehand in r²SCAN+rVV10 in VASP. The learned potential PET-MAD ranked its faces and endings, and with D3 chose the arrangement, and but for magnetic metals and some other magnets set the film's thinning and inner displacements and each slab's far face, which DFT holds as they are. r²SCAN+rVV10 in our DFT code (PAW, 480 eV, dipole correction) relaxed up to 6 Å on each side of the interface, and the same atoms of each slab alone, for up to three pairs of endings. The values are those of the pair with the highest work of separation less the cost of its two cuts, which is the potential's less what the bare slabs gain in DFT. Band edges are those of the unstrained bulk crystals in HSE06, plus any spin–orbit shift from r²SCAN in VASP, lined up by the atoms' potentials in each slab's middle, and followed to the interface along any field there.", "check_against_measurements": {"summary": "The barriers were compared with published measurements on 249 pairs, whatever face was measured and with a pair's two barriers related by its measured gap, and were 0.45 eV off for electrons and 0.53 for holes (root mean square), with the largest misses on wide gaps. Their differences between two substrates under one metal beat predicting none, though for electrons only narrowly without the gaps of over 5 eV, but those between two metals on one substrate didn't: they were 0.44 eV off against 0.38, though 70% of those measured at 0.2 eV or more had the right sign. The works were compared with those of 62 pairs, mostly from liquid drops on ceramics or glass and then raised by 28% (the median by which the solid metals' calculated surface energies exceed their liquids' measured surface tensions), and were 0.76 J/m² too high on average, most of all on nitrides, SiC and diamond, and their differences were worse than predicting none (1.04 against 0.54 J/m²). The dipole is unchecked. Where two metals' barriers were calculated to differ by 0.65 eV or more, the measured difference was typically a third of that, so a ranking of metals is the calculation's, and may not hold in real contacts. The 25 electron barriers that were calculated at 0.6 eV or less, with 1.5 eV or more for holes, were 0.5 eV too low on average. About a fifth of the library was added after this comparison: most of its magnets, ordered alloys and semimetals, every crystal of over 24 atoms, and those with Pr, Nd or a noble gas. Eleven electron barriers with those metals, seven of them Cr's, were then 0.77 eV off, or 0.43 without Cr on BN, which was 2.2 eV too low. Three more were stopped unfinished.", "properties": {"electron barrier": {"bar": "missed, with an error in a change of substrate of 0.63 eV, against a bar of 0.40 and 1.31 for predicting no change", "least_change_taken_as_resolved": "0.65 eV"}, "hole barrier": {"bar": "missed, with an error in a change of substrate of 0.80 eV, against a bar of 0.40 and 1.71 for predicting no change", "least_change_taken_as_resolved": "0.8 eV"}}, "failed": {"a barrier's change between two metals on one substrate": "an error of 0.44 eV, against a bar of 0.40 and 0.38 for predicting no change", "work of separation": "an error in a change of 1.04 J/m², against a bar of 0.45 and 0.54 for predicting no change"}}, "known_limit": "Against measurements of liquid metals on crystals with a gap, this method's works of separation did worse than predicting no change. They are those of ideal, clean faces, and can be many times the measured ones, above all on diamond, SiC and nitrides. Where our DFT code holds a lanthanide's 4f shell in the core, it uses pslibrary's PAW files with an added f projector. That projector was set by agreement with VASP, so a repeat in VASP isn't wholly independent. Our DFT code often warns that a k-mesh, which is shifted off Γ, lacks the crystal's symmetry. For 107 bulk crystals with that warning, the HSE06 gaps were within 0.1 eV of VASP's. Its effect on the slabs is untested.", "warnings": ["The 4f electrons of Tb are held in the core, as for a trivalent atom, by pslibrary's PAW files with an added f projector that was set by agreement with VASP.", "Nothing tests how far the two crystals would react in time, or whether this interface could be grown. Other faces, endings or oxygen contents can give very different values."], "caution": "Some of these results are doubtful; see the notes after them.", "substrate": {"formula": "Sr2PdO3", "space_group": "Immm", "lattice_lengths_A": [3.518, 3.992, 12.779], "face": "(001)", "cells_in_the_ending": 1, "outer_planes_before_relaxing": "SrO, PdO at 2.0 Å", "on_the_relaxed_bare_face": "each element's outermost atom lies at a depth of 0.0 Å for O, 0.2 Å for Sr and 2.0 Å for Pd", "hse06_gap_eV": 2.03, "r2scan_rvv10_gap_without_spin_orbit_coupling_eV": 0.57, "spin_orbit_coupling_included": true, "bare_ionisation_energy_eV": 3.89, "bare_electron_affinity_eV": 1.86}, "film": {"formula": "TbHg", "space_group": "Pm-3m", "lattice_lengths_A": [3.695, 3.695, 3.695], "face": "(110)", "cells_in_the_ending": 1, "outer_planes_before_relaxing": "TbHg, TbHg at 2.6 Å", "on_the_relaxed_bare_face": "each element's outermost atom lies at a depth of 0.0 Å for Tb and 0.0 Å for Hg", "note": "The lattice lengths are the unstrained crystal's, and the bare levels the strained film's.", "bare_work_function_eV": 3.8}, "fit": "3 cells of TbHg(110) on 4 of Sr₂PdO₃(001), with [001] along [100], in 56.2 Å² and 126 atoms; the film is strained by +1.9% and −4.8% in the plane and +2.0% along its normal", "values": {"electron_barrier_eV": 0.35, "hole_barrier_eV": 1.68, "work_of_separation_J_per_m2": 1.67, "shortest_distance_across_A": 2.11, "interface_dipole_eV": 1.59}, "standard_errors": {"electron_barrier_eV": 0.2, "hole_barrier_eV": 0.2, "interface_dipole_eV": 0.2}, "definitions": {"electron_barrier_eV": "The substrate's conduction edge less the Fermi level.", "hole_barrier_eV": "The Fermi level less the substrate's valence edge.", "work_of_separation_J_per_m2": "The energy to part the interface into two relaxed slabs, with the film still strained.", "shortest_distance_across_A": "The shortest distance between an atom of the substrate and one of the film.", "interface_dipole_eV": "How far joining raises the film's levels against the substrate's, from where a common vacuum level puts them.", "standard_errors": "Rough allowances for tied endings, a field in a slab, charge in r²SCAN's bands or a semimetal's gap on the k-mesh. They aren't statistical, and leave out the method's own error."}, "search": ["the learned potential PET-MAD, with D3's dispersion, relaxed 32 placings, and has a work of separation of 1.68 J/m² for this one", "Sr₂PdO₃ ends, before relaxing and in one cell of its face, in SrO, PdO at 2.0 Å", "TbHg ends, before relaxing and in one cell of its face, in TbHg, TbHg at 2.6 Å", "the potential has no spin, and was given Y in place of Tb"], "other_endings": [], "bonding": "shortest distance across 2.11 Å (Tb–O, the film's atom first); contacts within 1.17 times their covalent radii and 0.7 Å of both atoms' shortest: Tb–O 5.3 per nm² at 2.11–2.13 Å, Hg–Sr 7.1 per nm² at 3.32–3.59 Å", "structure": {"cell_A": [[3.518, 0.0, 0.0], [0.0, 15.97, 0.0], [0.0, 0.0, 50.4]], "symbols": "O Sr Pd O Sr O O Sr Pd O Sr O O Sr Pd O Sr O O Sr Pd O Sr O O Sr Pd O Sr O O Sr Pd O Sr O O Sr Pd O Sr O O Sr Pd O Sr O O Sr Pd O Sr O O Sr Pd O Sr O O Sr Pd O Sr O O Sr Pd O Sr O O Sr Pd O Sr O O Sr Pd O Sr O O Sr Pd O Sr O O Sr Pd O Sr O Tb Hg Tb Hg Tb Hg Tb Hg Tb Hg Tb Hg Tb Hg Tb Hg Tb Hg Tb Hg Tb Hg Tb Hg Tb Hg Tb Hg Tb Hg", "substrate_atoms": 96, "positions_from_the_learned_potential_A": [[1.76, 2.0, 6.84], [3.52, 15.97, 6.98], [1.76, 1.99, 8.88], [1.75, 3.99, 8.79], [3.52, 3.99, 10.74], [1.76, 1.99, 10.93], [0.0, 3.99, 13.2], [1.76, 2.0, 13.37], [0.0, 3.99, 15.25], [0.0, 2.0, 15.25], [1.76, 2.0, 17.13], [0.0, 3.99, 17.3], [1.76, 2.0, 19.59], [3.52, 0.0, 19.76], [1.76, 2.0, 21.64], [1.76, 3.99, 21.64], [0.0, 3.99, 23.52], [1.76, 2.0, 23.69], [3.51, 0.11, 26.07], [1.76, 2.02, 26.21], [3.5, 15.94, 28.12], [0.07, 1.97, 28.31], [1.81, 1.83, 29.97], [3.52, 15.63, 30.35], [1.76, 5.99, 6.84], [3.52, 3.99, 6.98], [1.76, 5.99, 8.88], [1.75, 7.98, 8.79], [3.52, 7.98, 10.74], [1.76, 5.99, 10.93], [0.0, 7.98, 13.2], [1.76, 5.99, 13.37], [0.0, 7.98, 15.25], [0.0, 5.99, 15.25], [1.76, 5.99, 17.13], [0.0, 7.98, 17.3], [1.76, 5.99, 19.59], [3.52, 3.99, 19.76], [1.76, 5.99, 21.64], [1.76, 7.98, 21.64], [0.0, 7.98, 23.52], [1.76, 5.99, 23.69], [3.51, 4.0, 26.15], [1.77, 5.97, 26.22], [3.5, 3.99, 28.21], [0.12, 6.01, 28.32], [1.85, 6.16, 29.98], [3.51, 3.99, 30.39], [1.76, 9.98, 6.84], [3.52, 7.98, 6.98], [1.76, 9.98, 8.88], [1.75, 11.98, 8.79], [3.52, 11.98, 10.74], [1.76, 9.98, 10.93], [0.0, 11.98, 13.2], [1.76, 9.98, 13.37], [0.0, 11.98, 15.25], [0.0, 9.98, 15.25], [1.76, 9.98, 17.13], [0.0, 11.98, 17.3], [1.76, 9.98, 19.59], [3.52, 7.98, 19.76], [1.76, 9.98, 21.64], [1.76, 11.98, 21.64], [0.0, 11.98, 23.52], [1.76, 9.98, 23.69], [3.51, 7.88, 26.07], [1.8, 9.96, 26.07], [3.51, 8.02, 28.12], [0.09, 9.98, 27.86], [1.78, 10.21, 29.68], [0.0, 8.33, 30.37], [1.76, 13.97, 6.84], [3.52, 11.98, 6.98], [1.76, 13.97, 8.88], [1.75, 15.97, 8.79], [3.52, 15.97, 10.74], [1.76, 13.97, 10.93], [0.0, 15.97, 13.2], [1.76, 13.97, 13.37], [0.0, 15.97, 15.25], [0.0, 13.97, 15.25], [1.76, 13.97, 17.13], [0.0, 15.97, 17.3], [1.76, 13.97, 19.59], [3.52, 11.98, 19.76], [1.76, 13.97, 21.64], [1.76, 15.97, 21.64], [0.0, 15.97, 23.52], [1.76, 13.97, 23.69], [3.52, 11.98, 25.87], [1.78, 13.99, 26.06], [3.5, 11.97, 27.88], [0.06, 13.97, 27.84], [1.77, 13.75, 29.67], [0.01, 11.98, 29.91], [0.02, 9.28, 43.48], [1.77, 6.62, 43.56], [0.02, 6.62, 40.85], [1.78, 9.29, 40.86], [0.02, 9.29, 38.19], [1.78, 6.63, 38.19], [0.02, 6.62, 35.69], [1.78, 9.29, 35.35], [0.02, 8.8, 32.47], [1.78, 6.41, 33.24], [0.02, 3.95, 43.48], [1.77, 1.29, 43.56], [0.02, 1.3, 40.85], [1.78, 3.96, 40.86], [0.02, 3.97, 38.19], [1.78, 1.31, 38.19], [0.02, 1.31, 35.69], [1.78, 3.97, 35.39], [0.02, 3.98, 32.5], [1.77, 1.56, 33.24], [0.02, 14.6, 43.48], [1.77, 11.94, 43.56], [0.02, 11.94, 40.85], [1.78, 14.61, 40.86], [0.02, 14.62, 38.19], [1.78, 11.95, 38.19], [0.02, 11.93, 35.4], [1.78, 14.62, 35.38], [0.01, 15.13, 32.45], [1.78, 12.13, 32.83]], "relaxed_positions_A": [[1.76, 2.0, 6.84], [3.52, 15.97, 6.98], [1.76, 1.99, 8.88], [1.75, 3.99, 8.79], [3.52, 3.99, 10.74], [1.76, 1.99, 10.93], [0.0, 3.99, 13.2], [1.76, 2.0, 13.37], [0.0, 3.99, 15.25], [0.0, 2.0, 15.25], [1.76, 2.0, 17.13], [0.0, 3.99, 17.3], [1.76, 2.0, 19.59], [3.52, 0.0, 19.76], [1.76, 2.0, 21.64], [1.76, 3.99, 21.64], [0.0, 3.99, 23.52], [1.76, 2.0, 23.69], [3.52, 0.09, 26.02], [1.76, 2.02, 26.22], [3.52, 15.93, 28.1], [0.01, 1.97, 28.25], [1.77, 1.83, 29.94], [3.52, 15.64, 30.39], [1.76, 5.99, 6.84], [3.52, 3.99, 6.98], [1.76, 5.99, 8.88], [1.75, 7.98, 8.79], [3.52, 7.98, 10.74], [1.76, 5.99, 10.93], [0.0, 7.98, 13.2], [1.76, 5.99, 13.37], [0.0, 7.98, 15.25], [0.0, 5.99, 15.25], [1.76, 5.99, 17.13], [0.0, 7.98, 17.3], [1.76, 5.99, 19.59], [3.52, 3.99, 19.76], [1.76, 5.99, 21.64], [1.76, 7.98, 21.64], [0.0, 7.98, 23.52], [1.76, 5.99, 23.69], [3.52, 3.99, 26.1], [1.77, 5.96, 26.22], [3.53, 3.99, 28.21], [0.02, 6.01, 28.25], [1.77, 6.15, 29.94], [3.53, 3.99, 30.39], [1.76, 9.98, 6.84], [3.52, 7.98, 6.98], [1.76, 9.98, 8.88], [1.75, 11.98, 8.79], [3.52, 11.98, 10.74], [1.76, 9.98, 10.93], [0.0, 11.98, 13.2], [1.76, 9.98, 13.37], [0.0, 11.98, 15.25], [0.0, 9.98, 15.25], [1.76, 9.98, 17.13], [0.0, 11.98, 17.3], [1.76, 9.98, 19.59], [3.52, 7.98, 19.76], [1.76, 9.98, 21.64], [1.76, 11.98, 21.64], [0.0, 11.98, 23.52], [1.76, 9.98, 23.69], [3.52, 7.9, 26.03], [1.77, 9.96, 26.09], [3.52, 8.02, 28.1], [0.01, 10.0, 27.9], [1.76, 10.2, 29.7], [0.01, 8.32, 30.39], [1.76, 13.97, 6.84], [3.52, 11.98, 6.98], [1.76, 13.97, 8.88], [1.75, 15.97, 8.79], [3.52, 15.97, 10.74], [1.76, 13.97, 10.93], [0.0, 15.97, 13.2], [1.76, 13.97, 13.37], [0.0, 15.97, 15.25], [0.0, 13.97, 15.25], [1.76, 13.97, 17.13], [0.0, 15.97, 17.3], [1.76, 13.97, 19.59], [3.52, 11.98, 19.76], [1.76, 13.97, 21.64], [1.76, 15.97, 21.64], [0.0, 15.97, 23.52], [1.76, 13.97, 23.69], [3.52, 11.98, 25.87], [1.77, 13.99, 26.09], [3.52, 11.98, 27.89], [0.01, 13.96, 27.89], [1.76, 13.76, 29.69], [0.0, 11.98, 29.95], [0.01, 9.3, 43.49], [1.77, 6.64, 43.57], [0.02, 6.64, 40.86], [1.77, 9.31, 40.87], [0.01, 9.31, 38.2], [1.77, 6.65, 38.2], [0.01, 6.61, 35.72], [1.77, 9.29, 35.36], [0.01, 8.77, 32.47], [1.77, 6.39, 33.26], [0.01, 3.97, 43.49], [1.77, 1.31, 43.57], [0.02, 1.32, 40.86], [1.77, 3.98, 40.87], [0.01, 3.99, 38.2], [1.77, 1.33, 38.2], [0.01, 1.35, 35.72], [1.77, 3.98, 35.38], [0.01, 3.99, 32.5], [1.77, 1.59, 33.26], [0.01, 14.62, 43.49], [1.77, 11.96, 43.57], [0.02, 11.96, 40.86], [1.77, 14.63, 40.87], [0.01, 14.63, 38.2], [1.77, 11.97, 38.2], [0.02, 11.97, 35.37], [1.77, 14.64, 35.36], [0.01, 15.18, 32.47], [1.77, 11.98, 32.81]], "largest_force_eV_per_A": 0.058}, "notes_on_the_results": {"warnings": ["The Fermi level has reached r²SCAN's own conduction band, whose carriers hold it back, so the barriers are less sure. The edges are read just behind the relaxed atoms."]}, "run_times": ["structure search with the learned potential PET-MAD and D3 (126 atoms): 207 s on 16 vCPUs (AMD EPYC).", "r²SCAN+rVV10 potentials and edges of a bulk crystal in our DFT code (6 atoms): 5 s on 16 vCPUs (AMD EPYC).", "HSE06 band edges of a bulk crystal in our DFT code (6 atoms): 12 s on 16 vCPUs (AMD EPYC).", "r²SCAN+rVV10 relaxation of a slab in our DFT code, 3 runs (30 to 126 atoms): 145 to 1,412 s each on 16 vCPUs (AMD EPYC, Intel Xeon).", "r²SCAN+rVV10 single point of a slab in our DFT code, 3 runs (30 to 126 atoms): 19 to 507 s each on 16 vCPUs (AMD EPYC, Intel Xeon)."]}